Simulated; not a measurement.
{"material": "P-62m TaN(11-20) on P6₃/mmc BaAgSb(11-20)", "family": "metals on semiconductors and insulators", "design": {"substrate": "BaAgSb", "film": "TaN", "fit": 1}, "method": "One abrupt interface between two stoichiometric slabs in vacuum, at 0 K, with the film strained to the substrate. Indices are on the axes of each space group's standard setting. Each crystal was relaxed beforehand in r²SCAN+rVV10 in VASP. The learned potential PET-MAD ranked its faces and endings, and with D3 chose the arrangement, and but for magnetic metals and some other magnets set the film's thinning and inner displacements and each slab's far face, which DFT holds as they are. r²SCAN+rVV10 in our DFT code (PAW, 480 eV, dipole correction) relaxed up to 6 Å on each side of the interface, and the same atoms of each slab alone, for up to three pairs of endings. The values are those of the pair with the highest work of separation less the cost of its two cuts, which is the potential's less what the bare slabs gain in DFT. That pair's bare film is then compared, by its shape, with a table, made once beforehand, of the substrates that this library's calculations relaxed for the same cut of its face. Here the most like of them lies clearly above the lowest in a cell that tiles this one, of those with no more paired anions. So the film is also started from that lowest slab, strained to fit, and relaxed and run in the same way as the search's. It ends 0.55 J/m² lower, so the work of separation, the film's bare levels and the dipole are that film's. Band edges are those of the unstrained bulk crystals in HSE06, plus any spin–orbit shift, lined up by the atoms' potentials in each slab's middle, and followed to the interface along any field there. The spin–orbit shifts of BaAgSb are HSE06's own, on that build. They're how far the whole zone's edges move, against the mean potential, when the coupling is turned on.", "check_against_measurements": {"summary": "The barriers were compared with published measurements on 249 pairs, whatever face was measured and with a pair's two barriers related by its measured gap, and were 0.45 eV off for electrons and 0.53 for holes (root mean square), with the largest misses on wide gaps. Their differences between two substrates under one metal beat predicting none, though for electrons only narrowly without the gaps of over 5 eV, but those between two metals on one substrate didn't: they were 0.44 eV off against 0.38, though 70% of those measured at 0.2 eV or more had the right sign. The works were compared with those of 62 pairs, mostly from liquid drops on ceramics or glass and then raised by 28% (the median by which the solid metals' calculated surface energies exceed their liquids' measured surface tensions), and were 0.76 J/m² too high on average, most of all on nitrides, SiC and diamond, and their differences were worse than predicting none (1.04 against 0.54 J/m²). The dipole is unchecked. Where two metals' barriers were calculated to differ by 0.65 eV or more, the measured difference was typically a third of that, so a ranking of metals is the calculation's, and may not hold in real contacts. The 25 electron barriers that were calculated at 0.6 eV or less, with 1.5 eV or more for holes, were 0.5 eV too low on average. About a fifth of the library was added after this comparison: most of its magnets, ordered alloys and semimetals, every crystal of over 24 atoms, and those with Pr, Nd or a noble gas. Eleven electron barriers with those metals, seven of them Cr's, were then 0.77 eV off, or 0.43 without Cr on BN, which was 2.2 eV too low. Three more were stopped unfinished.", "properties": {"electron barrier": {"bar": "missed, with an error in a change of substrate of 0.63 eV, against a bar of 0.40 and 1.31 for predicting no change", "least_change_taken_as_resolved": "0.65 eV"}, "hole barrier": {"bar": "missed, with an error in a change of substrate of 0.80 eV, against a bar of 0.40 and 1.71 for predicting no change", "least_change_taken_as_resolved": "0.8 eV"}}, "failed": {"a barrier's change between two metals on one substrate": "an error of 0.44 eV, against a bar of 0.40 and 0.38 for predicting no change", "work of separation": "an error in a change of 1.04 J/m², against a bar of 0.45 and 0.54 for predicting no change"}}, "known_limit": "Against measurements of liquid metals on crystals with a gap, this method's works of separation did worse than predicting no change. They are those of ideal, clean faces, and can be many times the measured ones, above all on diamond, SiC and nitrides.", "warnings": ["Nothing tests how far the two crystals would react in time, or whether this interface could be grown. Other faces, endings or oxygen contents can give very different values."], "caution": "Some of these results are doubtful; see the notes after them.", "substrate": {"formula": "BaAgSb", "space_group": "P6_3/mmc", "lattice_lengths_A": [4.844, 4.844, 9.208], "face": "(11-20)", "cells_in_the_ending": 1, "outer_planes_before_relaxing": "Ba₂Ag₂Sb₂, Ba₂Ag₂Sb₂ at 2.4 Å", "on_the_relaxed_bare_face": "each element's outermost atom lies at a depth of 0.0 Å for Sb, 0.2 Å for Ba and 0.4 Å for Ag", "hse06_gap_eV": 0.32, "r2scan_rvv10_gap_without_spin_orbit_coupling_eV": 0.26, "spin_orbit_coupling_included": true, "bare_ionisation_energy_eV": 3.35, "bare_electron_affinity_eV": 3.02}, "film": {"formula": "TaN", "space_group": "P-62m", "lattice_lengths_A": [5.193, 5.193, 2.905], "face": "(11-20)", "cells_in_the_ending": 1, "outer_planes_before_relaxing": "N₂, N at 0.5 Å, Ta₃ at 1.0 Å, N₂ at 2.6 Å", "on_the_relaxed_bare_face": "each element's outermost atom lies at a depth of 0.0 Å for N and 0.6 Å for Ta", "note": "The lattice lengths are the unstrained crystal's, and the bare levels the strained film's.", "bare_work_function_eV": 5.06}, "fit": "3 cells of TaN(11-20) on 1 of BaAgSb(11-20), with [0001] along [1-100], in 77.3 Å² and 150 atoms; the film is strained by +2.4% and −3.7% in the plane and +0.1% along its normal", "values": {"electron_barrier_eV": 0.52, "hole_barrier_eV": -0.2, "work_of_separation_J_per_m2": null, "shortest_distance_across_A": 2.17, "interface_dipole_eV": 1.52}, "standard_errors": {"electron_barrier_eV": 0.2, "hole_barrier_eV": 0.2, "interface_dipole_eV": 0.2}, "definitions": {"electron_barrier_eV": "The substrate's conduction edge less the Fermi level.", "hole_barrier_eV": "The Fermi level less the substrate's valence edge.", "work_of_separation_J_per_m2": "The energy to part the interface into two relaxed slabs, with the film still strained.", "shortest_distance_across_A": "The shortest distance between an atom of the substrate and one of the film.", "interface_dipole_eV": "How far joining raises the film's levels against the substrate's, from where a common vacuum level puts them.", "standard_errors": "Rough allowances for tied endings, a field in a slab, charge in r²SCAN's bands or a semimetal's gap on the k-mesh. They aren't statistical, and leave out the method's own error."}, "search": ["BaAgSb ends, before relaxing and in one cell of its face, in Ba₂Ag₂Sb₂, Ba₂Ag₂Sb₂ at 2.4 Å", "TaN ends, before relaxing and in one cell of its face, in N₂, N at 0.5 Å, Ta₃ at 1.0 Å, N₂ at 2.6 Å"], "other_endings": [], "bonding": "shortest distance across 2.17 Å (N–Sb, the film's atom first); contacts within 1.17 times their covalent radii and 0.7 Å of both atoms' shortest: N–Sb 1.3 per nm² at 2.17 Å, N–Ag 2.6 per nm² at 2.24–2.48 Å, N–Ba 3.9 per nm² at 2.55–2.90 Å, Ta–Ag 1.3 per nm² at 3.10 Å, Ta–Sb 1.3 per nm² at 3.37 Å, Ta–Ba 1.3 per nm² at 3.39 Å", "structure": {"cell_A": [[8.39, 0.0, 0.0], [0.0, 9.208, 0.0], [0.0, 0.0, 50.4]], "symbols": "Ba Ba Ag Ag Sb Sb Ba Ba Ag Ag Sb Sb Ba Ba Ag Ag Sb Sb Ba Ba Ag Ag Sb Sb Ba Ba Ag Ag Sb Sb Ba Ba Ag Ag Sb Sb Ba Ba Ag Ag Sb Sb Ba Ba Ag Ag Sb Sb Ba Ba Ag Ag Sb Sb Ba Ba Ag Ag Sb Sb Ta Ta Ta N N N Ta Ta Ta N N N Ta Ta Ta N N N Ta Ta Ta N N N Ta Ta Ta N N N Ta Ta Ta N N N Ta Ta Ta N N N Ta Ta Ta N N N Ta Ta Ta N N N Ta Ta Ta N N N Ta Ta Ta N N N Ta Ta Ta N N N Ta Ta Ta N N N Ta Ta Ta N N N Ta Ta Ta N N N", "substrate_atoms": 60, "positions_from_the_learned_potential_A": [[4.2, 9.21, 7.64], [4.19, 4.61, 7.64], [1.06, 2.3, 7.9], [7.33, 6.89, 7.9], [1.6, 6.9, 7.46], [6.8, 2.31, 7.46], [8.39, 9.21, 9.99], [8.39, 4.6, 10.0], [5.69, 2.3, 9.99], [2.7, 6.91, 9.99], [5.54, 6.91, 9.98], [2.85, 2.3, 9.98], [4.2, 0.0, 12.43], [4.2, 4.6, 12.43], [1.4, 2.3, 12.43], [6.99, 6.91, 12.43], [1.4, 6.91, 12.43], [6.99, 2.3, 12.43], [8.39, 0.0, 14.85], [8.39, 4.6, 14.85], [5.59, 2.3, 14.85], [2.8, 6.91, 14.85], [5.59, 6.91, 14.85], [2.8, 2.3, 14.85], [4.2, 0.0, 17.27], [4.2, 4.6, 17.27], [1.4, 2.3, 17.27], [6.99, 6.91, 17.27], [1.4, 6.91, 17.27], [6.99, 2.3, 17.27], [8.39, 0.0, 19.69], [8.39, 4.6, 19.69], [5.59, 2.3, 19.69], [2.8, 6.91, 19.69], [5.59, 6.91, 19.69], [2.8, 2.3, 19.69], [4.2, 0.0, 22.11], [4.2, 4.6, 22.11], [1.4, 2.3, 22.11], [6.99, 6.91, 22.11], [1.4, 6.91, 22.11], [6.99, 2.3, 22.11], [8.39, 0.0, 24.54], [8.39, 4.6, 24.54], [5.59, 2.3, 24.54], [2.8, 6.91, 24.54], [5.59, 6.91, 24.54], [2.8, 2.3, 24.54], [4.12, 0.09, 27.13], [4.22, 4.59, 26.88], [1.35, 2.37, 26.88], [7.05, 6.85, 26.91], [1.45, 6.95, 26.98], [6.92, 2.34, 26.97], [8.33, 0.1, 29.13], [8.28, 4.6, 29.29], [5.45, 2.38, 29.49], [2.85, 6.46, 29.27], [5.6, 7.0, 29.32], [2.68, 2.69, 29.26], [3.21, 8.28, 42.94], [4.61, 2.13, 42.63], [4.61, 5.23, 42.62], [3.21, 3.68, 42.68], [3.21, 0.72, 41.78], [3.21, 6.64, 41.78], [3.21, 3.67, 40.31], [4.61, 6.75, 40.16], [4.61, 0.59, 40.16], [3.21, 8.28, 39.6], [3.21, 5.43, 39.22], [3.21, 1.92, 39.22], [3.21, 8.27, 37.6], [4.61, 2.14, 37.59], [4.61, 5.21, 37.6], [3.21, 3.67, 37.04], [3.21, 0.84, 36.59], [3.21, 6.5, 36.59], [3.21, 3.66, 34.94], [4.61, 6.76, 35.0], [4.62, 0.58, 35.0], [3.21, 8.27, 34.4], [3.21, 5.51, 34.02], [3.21, 1.82, 34.02], [3.22, 8.2, 32.36], [4.62, 2.05, 32.38], [4.61, 5.18, 32.37], [3.22, 3.64, 32.15], [3.24, 0.76, 31.57], [3.19, 6.39, 31.45], [6.01, 8.28, 42.94], [7.41, 2.13, 42.63], [7.4, 5.23, 42.62], [6.01, 3.68, 42.68], [6.01, 0.72, 41.78], [6.01, 6.64, 41.78], [6.01, 3.67, 40.31], [7.41, 6.75, 40.16], [7.41, 0.59, 40.16], [6.01, 8.28, 39.6], [6.01, 5.43, 39.22], [6.01, 1.92, 39.22], [6.01, 8.27, 37.6], [7.41, 2.14, 37.59], [7.41, 5.21, 37.6], [6.01, 3.67, 37.04], [6.01, 0.84, 36.59], [6.01, 6.5, 36.59], [6.01, 3.66, 35.0], [7.4, 6.75, 35.0], [7.41, 0.58, 35.0], [6.01, 8.28, 34.36], [5.99, 5.46, 34.0], [6.02, 1.87, 33.99], [6.02, 8.27, 32.28], [7.42, 2.09, 32.38], [7.41, 5.21, 32.44], [6.02, 3.64, 31.77], [6.05, 0.86, 31.42], [6.01, 6.42, 31.37], [0.41, 8.28, 42.94], [1.81, 2.13, 42.63], [1.81, 5.23, 42.62], [0.41, 3.68, 42.68], [0.42, 0.72, 41.78], [0.41, 6.64, 41.78], [0.41, 3.67, 40.31], [1.81, 6.75, 40.16], [1.81, 0.59, 40.16], [0.41, 8.28, 39.6], [0.41, 5.43, 39.22], [0.41, 1.92, 39.22], [0.41, 8.27, 37.6], [1.81, 2.14, 37.59], [1.81, 5.21, 37.6], [0.41, 3.67, 37.04], [0.41, 0.84, 36.59], [0.41, 6.5, 36.59], [0.42, 3.66, 35.0], [1.81, 6.75, 35.01], [1.81, 0.58, 35.01], [0.41, 8.27, 34.42], [0.42, 5.46, 34.03], [0.42, 1.86, 34.0], [0.41, 8.18, 32.4], [1.83, 2.06, 32.34], [1.8, 5.2, 32.42], [0.41, 3.67, 31.87], [0.41, 0.77, 31.54], [0.4, 6.42, 31.45]], "relaxed_positions_A": [[4.2, 9.21, 7.64], [4.19, 4.61, 7.64], [1.06, 2.3, 7.9], [7.33, 6.89, 7.9], [1.6, 6.9, 7.46], [6.8, 2.31, 7.46], [8.39, 9.21, 9.99], [8.39, 4.6, 10.0], [5.69, 2.3, 9.99], [2.7, 6.91, 9.99], [5.54, 6.91, 9.98], [2.85, 2.3, 9.98], [4.2, 0.0, 12.43], [4.2, 4.6, 12.43], [1.4, 2.3, 12.43], [6.99, 6.91, 12.43], [1.4, 6.91, 12.43], [6.99, 2.3, 12.43], [8.39, 0.0, 14.85], [8.39, 4.6, 14.85], [5.59, 2.3, 14.85], [2.8, 6.91, 14.85], [5.59, 6.91, 14.85], [2.8, 2.3, 14.85], [4.2, 0.0, 17.27], [4.2, 4.6, 17.27], [1.4, 2.3, 17.27], [6.99, 6.91, 17.27], [1.4, 6.91, 17.27], [6.99, 2.3, 17.27], [8.39, 0.0, 19.69], [8.39, 4.6, 19.69], [5.59, 2.3, 19.69], [2.8, 6.91, 19.69], [5.59, 6.91, 19.69], [2.8, 2.3, 19.69], [4.2, 0.0, 22.11], [4.2, 4.6, 22.11], [1.4, 2.3, 22.11], [6.99, 6.91, 22.11], [1.4, 6.91, 22.11], [6.99, 2.3, 22.11], [8.39, 0.0, 24.54], [8.39, 4.6, 24.54], [5.59, 2.3, 24.54], [2.8, 6.91, 24.54], [5.59, 6.91, 24.54], [2.8, 2.3, 24.54], [4.14, 0.04, 27.04], [4.24, 4.61, 26.93], [1.33, 2.35, 26.84], [7.05, 6.9, 26.92], [1.45, 6.9, 26.95], [6.93, 2.32, 26.97], [8.47, 0.1, 29.14], [8.34, 4.61, 29.26], [5.47, 2.19, 29.44], [2.88, 6.66, 29.3], [5.63, 7.05, 29.39], [2.72, 2.58, 29.19], [3.18, 8.26, 42.98], [4.57, 2.1, 42.67], [4.57, 5.2, 42.67], [3.18, 3.65, 42.72], [3.18, 0.69, 41.82], [3.18, 6.62, 41.82], [3.17, 3.65, 40.35], [4.58, 6.73, 40.21], [4.58, 0.57, 40.21], [3.18, 8.25, 39.65], [3.18, 5.4, 39.27], [3.18, 1.89, 39.27], [3.18, 8.25, 37.64], [4.57, 2.11, 37.64], [4.57, 5.18, 37.64], [3.18, 3.65, 37.09], [3.18, 0.82, 36.64], [3.17, 6.47, 36.63], [3.18, 3.64, 35.02], [4.57, 6.72, 35.04], [4.58, 0.57, 35.04], [3.18, 8.25, 34.49], [3.18, 5.46, 34.06], [3.17, 1.84, 34.05], [3.18, 8.21, 32.45], [4.58, 2.06, 32.41], [4.55, 5.16, 32.42], [3.19, 3.64, 31.99], [3.19, 0.75, 31.59], [3.15, 6.39, 31.51], [5.97, 8.26, 42.98], [7.37, 2.1, 42.67], [7.37, 5.2, 42.67], [5.97, 3.65, 42.72], [5.97, 0.69, 41.82], [5.97, 6.62, 41.82], [5.97, 3.65, 40.35], [7.37, 6.73, 40.21], [7.37, 0.57, 40.21], [5.97, 8.25, 39.65], [5.97, 5.4, 39.27], [5.97, 1.89, 39.27], [5.97, 8.25, 37.64], [7.37, 2.11, 37.64], [7.37, 5.18, 37.64], [5.97, 3.65, 37.09], [5.97, 0.82, 36.64], [5.97, 6.47, 36.63], [5.97, 3.65, 35.03], [7.36, 6.72, 35.04], [7.37, 0.57, 35.03], [5.97, 8.25, 34.44], [5.96, 5.46, 34.04], [5.97, 1.85, 34.04], [5.98, 8.26, 32.36], [7.38, 2.07, 32.43], [7.37, 5.18, 32.46], [5.99, 3.64, 31.87], [6.01, 0.87, 31.48], [5.97, 6.39, 31.43], [0.38, 8.26, 42.98], [1.78, 2.1, 42.67], [1.77, 5.2, 42.67], [0.38, 3.65, 42.72], [0.38, 0.69, 41.82], [0.38, 6.62, 41.82], [0.38, 3.65, 40.35], [1.78, 6.73, 40.21], [1.78, 0.57, 40.21], [0.38, 8.25, 39.65], [0.38, 5.4, 39.27], [0.38, 1.89, 39.27], [0.38, 8.25, 37.64], [1.78, 2.11, 37.64], [1.78, 5.18, 37.64], [0.38, 3.65, 37.09], [0.38, 0.82, 36.64], [0.38, 6.47, 36.63], [0.38, 3.64, 35.04], [1.78, 6.72, 35.05], [1.78, 0.58, 35.04], [0.38, 8.24, 34.51], [0.38, 5.45, 34.07], [0.39, 1.84, 34.04], [0.37, 8.18, 32.48], [1.79, 2.04, 32.37], [1.77, 5.19, 32.45], [0.36, 3.65, 31.88], [0.37, 0.76, 31.58], [0.36, 6.42, 31.49]], "largest_force_eV_per_A": 0.054}, "notes_on_the_results": {"warnings": ["The Fermi level has reached r²SCAN's own valence band, whose carriers hold it back, so the barriers are less sure. The edges are read just behind the relaxed atoms.", "A negative barrier's size isn't reliable, since the edges were corrected after the charge had settled, and the k-mesh misses the band's extremum. It means that there is little or no barrier, and that the other is about the gap.", "Alone, the slab of TaN has rearranged, moving an atom of Ta by 1.4 Å. Its bare levels are that slab's, and the work is measured against it.", "The joined cell is the search's own, and wasn't started again from the lower bare film, so it may not be the lowest. A lower one would have a higher work, and could have another line-up and dipole.", "The comparison with measurements had each search's own bare slabs and joined cell, so it doesn't test a work that is found this way.", "The comparison with measurements had no search of the whole zone, and took every spin–orbit shift from r²SCAN, so it doesn't test how the edges of BaAgSb are found here."], "why_null": "Values of work_of_separation_J_per_m2 that aren't known to be sound are left out."}, "run_times": ["structure search with the learned potential PET-MAD and D3 (150 atoms): 205 s on 16 vCPUs (Intel Xeon).", "r²SCAN+rVV10 potentials and edges of a bulk crystal in our DFT code (6 atoms): 6 s on 16 vCPUs (AMD EPYC).", "HSE06 band edges of a bulk crystal in our DFT code (6 atoms): 11 s on 16 vCPUs (AMD EPYC).", "r²SCAN+rVV10 relaxation of a slab in our DFT code, 3 runs (60 to 150 atoms): 56 to 780 s each on 16 vCPUs (AMD EPYC).", "r²SCAN+rVV10 single point of a slab in our DFT code, 3 runs (60 to 150 atoms): 153 to 397 s each on 16 vCPUs (AMD EPYC, Intel Xeon).", "r²SCAN+rVV10 relaxation of the film that starts from the table's slab in our DFT code (90 atoms): 143 s on 16 vCPUs (Intel Xeon).", "r²SCAN+rVV10 single point of the film that starts from the table's slab in our DFT code (90 atoms): 72 s on 16 vCPUs (Intel Xeon).", "HSE06 band edges of BaAgSb, at listed points and over the zone, in our DFT code (6 atoms): 20 s on 16 vCPUs (Intel Xeon).", "HSE06 band edges of BaAgSb over the zone, without and with spin–orbit coupling, each started from r²SCAN, in our DFT code (6 atoms): 110 s on 16 vCPUs (Intel Xeon)."]}